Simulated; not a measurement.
{"formula": "Tl2SrBe2F8", "space_group": "C2", "property": "Bader charges", "method": {"name": "r²SCAN+rVV10, with Bader's analysis of the density", "program": "our DFT code", "known_error": "In our tests on over 100 crystals, our DFT code's and VASP's mean charges of an element differed by 0.01 e in the median, and by about 0.3 e at most, in perchlorates, where our DFT code's match a calculation with all the electrons."}, "notes": ["A Bader charge is not an oxidation state: in a salt it's usually smaller, and in an alloy it also counts how the atoms share the space.", "Our own script averages the atoms' charges, and gives any maximum of the density on a bond between two like atoms of a non-metal or metalloid to those atoms.", "The values leave out spin–orbit coupling.", "The remaining notes are on the crystal's structure and ground state.", "Without spin–orbit coupling, the gap in r²SCAN+rVV10 of a halide of Tl or Pb is typically about 10% too narrow.", "With spin–orbit coupling a gap in r²SCAN+rVV10 is usually too narrow, so it needn't be nearer the real one than the gap without."], "structure": {"cell": {"a": 9.433, "b": 5.433, "c": 7.853, "beta": 113.12}, "sites": [["Tl", "4c", 0.2051, 0, 0.615], ["Sr", "2a", 0, 0.0402, 0], ["Be", "4c", 0.1041, 0.4926, 0.8141], ["F", "4c", 0.0042, 0.2722, 0.2788], ["F", "4c", 0.0124, 0.7351, 0.7695], ["F", "4c", 0.1699, 0.4359, 0.0247], ["F", "4c", 0.2377, 0.4965, 0.7471]], "relaxed_in": "r²SCAN+rVV10", "starting_structure": "a guess, made by putting other elements into another crystal's structure, and relaxing or resizing it with learned potentials"}, "values": {"mean_charges_e": {"Tl": 0.89, "Sr": 1.75, "Be": 1.78, "F": -0.88}, "mean_basin_volumes_Å3": {"Tl": 25.6, "Sr": 16.4, "Be": 1.3, "F": 14.3}}, "ground_state": {"method": "r²SCAN+rVV10", "program": "our DFT code", "energy_above_hull_meV_per_atom": 0, "magnetic_order": "none"}, "run_times": {"this_property": ["Our DFT code, r²SCAN+rVV10 single point with Bader charges (13 atoms, 192 k-points): 25 s on 16 vCPUs (Intel Xeon)."]}}